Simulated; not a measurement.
{"material": "amorphous Si₆₈Y₂₀Al₁₂ oxynitride with 31% N", "family": "silicate, aluminate and oxynitride glasses", "design": {"Al": 12, "Mg": 0, "Sr": 0, "La": 0, "Y": 20, "Sc": 0, "Ta": 0, "Ti": 0, "nitrogen": 31}, "nominal_atomic_percent": {"Si": 26.22, "Y": 7.71, "Al": 4.63, "O": 42.39, "N": 19.05}, "method": "One small cell of this glass, which a learned potential quenched from the melt. r²SCAN in the DFT code relaxed the atoms without spin, in a cell whose volume the potential had set, and HSE06 was run on the result. A gap lies between a cell's highest filled and lowest empty levels at Γ, so tail and defect states count. The formation energy is from the elements' crystals and O₂ and N₂ molecules, with no correction. The quench is many orders of magnitude faster than any real melt's, and the glass has no hydrogen or pores, so a deposited film may be denser or lighter. This composition may crystallise, unmix or lose nitrogen when it is really melted.", "check_against_measurements": "None of these values has been checked against measurements.", "atoms_in_the_cell": {"Al": 4, "N": 16, "O": 35, "Si": 22, "Y": 6}, "shows_crystalline_order": false, "formation_energy_ev_per_atom": -2.469, "r2scan_gap_ev": 3.917, "hse06_gap_ev": 4.889, "relaxation": {"converged": true, "steps": 8, "energy_change_ev": -0.139, "largest_force_left_ev_per_angstrom": 0.021}, "structure_from_the_learned_potential": {"cubic_cell_side_angstrom": 10.203, "positions_angstrom": {"Al": [[0.762, 1.842, 6.389], [7.521, 10.091, 8.431], [7.74, 8.822, 5.751], [5.717, 1.75, 9.474]], "N": [[6.525, 7.355, 5.627], [9.655, 2.989, 7.136], [7.146, 0.068, 6.67], [3.343, 8.46, 8.86], [2.191, 3.704, 2.346], [6.13, 0.062, 9.654], [7.788, 5.192, 7.101], [5.445, 4.784, 9.218], [8.613, 0.873, 1.873], [3.175, 6.121, 0.316], [5.506, 4.684, 6.32], [6.792, 2.592, 7.84], [3.423, 1.158, 3.406], [8.276, 9.185, 3.994], [5.314, 1.926, 5.431], [0.793, 8.059, 4.578]], "O": [[4.891, 9.546, 4.748], [4.656, 4.708, 1.796], [10.186, 5.395, 8.253], [0.948, 1.513, 1.19], [4.806, 7.359, 3.551], [10.13, 5.264, 5.616], [7.755, 8.445, 9.258], [3.695, 7.788, 6.014], [3.157, 8.864, 1.185], [0.605, 0.109, 6.168], [9.188, 8.293, 6.699], [7.121, 4.912, 1.493], [3.724, 3.786, 4.375], [3.268, 6.001, 7.8], [6.034, 2.717, 0.687], [3.466, 3.188, 6.886], [7.846, 2.281, 5.018], [8.473, 3.754, 9.465], [9.209, 6.976, 2.902], [9.379, 6.246, 0.244], [9.76, 3.577, 2.574], [2.382, 6.328, 2.819], [2.845, 3.862, 9.26], [0.26, 9.566, 10.14], [0.61, 3.961, 0.218], [1.725, 1.636, 8.001], [1.391, 7.952, 7.263], [3.997, 1.626, 9.092], [6.267, 0.827, 3.126], [0.419, 9.345, 2.432], [1.459, 2.514, 4.873], [7.295, 5.12, 4.223], [8.772, 1.049, 8.87], [5.419, 7.626, 0.326], [7.057, 8.838, 1.697]], "Si": [[0.477, 8.722, 6.086], [3.709, 5.227, 9.152], [5.033, 7.935, 5.058], [3.006, 7.576, 7.485], [9.451, 4.678, 6.915], [5.846, 4.328, 0.696], [3.764, 7.75, 0.14], [0.779, 3.128, 1.583], [8.555, 2.536, 8.339], [7.572, 10.08, 2.708], [10.049, 0.235, 1.298], [4.898, 0.862, 4.132], [6.835, 5.635, 5.699], [9.731, 8.409, 3.498], [4.546, 3.43, 5.709], [6.518, 8.829, 0.121], [2.665, 2.643, 3.761], [2.98, 2.61, 8.276], [9.67, 4.852, 9.749], [3.09, 5.21, 1.854], [6.397, 4.347, 7.775], [6.868, 1.647, 6.143]], "Y": [[7.7, 2.951, 2.946], [6.908, 6.705, 2.718], [2.374, 0.086, 9.725], [2.733, 8.611, 3.316], [9.8, 7.714, 8.932], [0.464, 5.484, 3.645]]}}, "structure_relaxed_by_dft": {"cubic_cell_side_angstrom": 10.203, "positions_angstrom": {"Al": [[0.721, 1.851, 6.365], [7.473, 10.099, 8.404], [7.764, 8.822, 5.739], [5.696, 1.75, 9.491]], "N": [[6.554, 7.363, 5.61], [9.656, 3.0, 7.171], [7.149, 0.067, 6.634], [3.387, 8.454, 8.839], [2.15, 3.74, 2.382], [6.101, 0.055, 9.634], [7.786, 5.187, 7.124], [5.405, 4.737, 9.221], [8.599, 0.877, 1.864], [3.158, 6.111, 0.29], [5.522, 4.687, 6.32], [6.795, 2.573, 7.841], [3.412, 1.184, 3.441], [8.295, 9.133, 3.967], [5.364, 1.962, 5.38], [0.834, 8.066, 4.574]], "O": [[4.838, 9.53, 4.71], [4.615, 4.657, 1.774], [10.177, 5.416, 8.302], [0.917, 1.552, 1.195], [4.829, 7.341, 3.55], [10.136, 5.306, 5.677], [7.742, 8.459, 9.223], [3.718, 7.769, 5.995], [3.171, 8.84, 1.167], [0.572, 0.124, 6.13], [9.209, 8.291, 6.693], [7.087, 4.905, 1.51], [3.709, 3.816, 4.39], [3.273, 6.002, 7.777], [6.047, 2.706, 0.702], [3.506, 3.141, 6.874], [7.921, 2.265, 5.042], [8.462, 3.74, 9.487], [9.3, 6.929, 2.906], [9.23, 6.285, 0.216], [9.741, 3.57, 2.636], [2.426, 6.336, 2.818], [2.757, 3.878, 9.197], [0.286, 9.595, 10.135], [0.566, 4.058, 0.305], [1.728, 1.617, 7.964], [1.415, 7.99, 7.261], [3.968, 1.658, 9.116], [6.284, 0.786, 3.147], [0.423, 9.348, 2.411], [1.428, 2.557, 4.859], [7.314, 5.106, 4.252], [8.746, 1.026, 8.874], [5.427, 7.613, 0.3], [7.073, 8.816, 1.674]], "Si": [[0.489, 8.731, 6.079], [3.679, 5.203, 9.123], [5.059, 7.928, 5.042], [3.018, 7.576, 7.462], [9.46, 4.691, 6.958], [5.825, 4.306, 0.706], [3.776, 7.73, 0.122], [0.741, 3.155, 1.62], [8.554, 2.519, 8.36], [7.581, 10.054, 2.702], [10.046, 0.259, 1.296], [4.899, 0.869, 4.133], [6.849, 5.642, 5.719], [9.773, 8.388, 3.482], [4.566, 3.444, 5.697], [6.515, 8.83, 0.106], [2.662, 2.676, 3.775], [2.966, 2.6, 8.248], [9.606, 4.885, 9.775], [3.079, 5.212, 1.836], [6.392, 4.326, 7.784], [6.898, 1.653, 6.131]], "Y": [[7.699, 2.932, 3.006], [7.002, 6.695, 2.747], [2.393, 0.066, 9.694], [2.765, 8.625, 3.31], [9.771, 7.727, 8.941], [0.541, 5.442, 3.723]]}}, "run_times": ["a learned potential's quench at 7 K/ps in LAMMPS, 4 melts to a run, 4 runs (399 to 402 atoms): 4,421 to 4,470 s each on 4 vCPUs (AMD EPYC).", "a learned potential's quench of 6 small cells in LAMMPS (83 atoms): 208 s on 4 vCPUs (Intel Xeon).", "r²SCAN relaxation, 6 runs (78 to 83 atoms): 24 to 173 s each on 16 vCPUs (Intel Xeon).", "r²SCAN single point, 6 runs (78 to 83 atoms): 6 to 15 s each on 16 vCPUs (Intel Xeon).", "HSE06 single point, 6 runs (78 to 83 atoms): 15 to 54 s each on 16 vCPUs (Intel Xeon)."]}